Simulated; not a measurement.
{"formula": "HfV4S8", "space_group": "P6_3/mmc", "property": "a calculation that gave no result", "of": {"calculation": "a search for hops in a learned potential", "settings": {"ion": "V", "by": "interstitial"}}, "method": {"name": "a search for hops in a learned potential, for the crystal as relaxed in r²SCAN", "program": "UPET 0.3.1, and the DFT code"}, "notes": ["The remaining notes are on the crystal's structure and ground state.", "A non-collinear magnetic order, of which none was calculated, may be lower.", "r²SCAN can choose the wrong magnetic order, or give one to a crystal that really has none."], "caution": "The crystal's structure or ground state is in some doubt; see the notes after the results.", "structure": {"cell": {"a": 6.519, "c": 12.458}, "sites": [["Hf", "2a", 0, 0, 0], ["V", "2b", 0, 0, 0.25], ["V", "6h", 0.4916, 0.9832, 0.25], ["S", "4f", "1/3", "2/3", 0.1297], ["S", "12k", 0.1683, 0.3366, 0.6328]], "relaxed_in": "r²SCAN", "starting_structure": "a guess, made by putting other elements into a known structure and scaling its cell"}, "ground_state": {"method": "r²SCAN", "program": "dft", "energy_above_hull_meV_per_atom": 113, "magnetic_order": "antiferromagnetic"}, "notes_on_the_results": {"notes": ["No barrier is given for interstitial V, since the search in the learned potential failed to reach the saddle of a hop that may decide the barrier. So DFT had no sound path to calculate. The search ran in the learned potential PET-OMat, in a supercell of 104 atoms that repeats every 12.5 Å, with the crystal's lattice held. The interstitial and its saddles were then relaxed again in a cell of 312 atoms (18.0 Å), whose energies are given. The potential has no notion of charge. The interstitial is at (0.00, 0.50, 0.00), with 6 S at 2.44 to 2.49 Å, 2 Hf at 3.30 Å and 2 V at 3.07 Å. Energies are counted from the interstitial's lowest form. The lowest hops are one of 3.26 Å along a, with its saddle at 1.94 eV; one in which 2 atoms move together, by 3.12 and 3.11 Å, at 2.90 eV; one in which 2 atoms move, but not in step, by 4.51 and 4.51 Å, at 3.29 eV in the smaller cell. A saddle that is given only for the smaller cell couldn't be followed into the larger. Of 10 candidate hops, 6 were followed to a saddle, and 3 of those proved to be several hops in a row. As the potential relaxes them, without DFT, the hops that it followed to a saddle cross the crystal in the ab plane at 1.94 eV, which is at best an upper limit. That figure doesn't count as a value. Halfway along, and roughly relaxed by the potential in the smaller cell, one hop whose saddle wasn't reached lies at 1.81 eV. The search broke down there, so that is no result. Its band had its highest image at 3.80 eV when given up, which is no result either. Every barrier, place, length and energy here, but the perfect crystal's, comes from structures that the learned potential relaxed and DFT didn't. Fixed settings of the search for hops, unless a run says otherwise: BFGS relaxes the defect's forms to 0.015 eV/Å or for 150 steps, whichever comes first. Each hop is first relaxed halfway along, in up to 5 of the roomiest ways past the atoms in between. Only hops that may bear on a barrier, and a few more, get a band, by one of those ways. Another way gets one only if its middle lies below that band's top, so a lower way can be missed. A band starts with 5 to 9 images between its ends, and has springs of 1 eV/Å² and the improved tangent. FIRE moves it to 0.3 eV/Å or for 25 steps, and then, with its top image climbing and looser limits for the others, to 0.04 eV/Å or for 80 steps. A band that passes a resting place is split there. A top image that hasn't settled is then moved on its own, by BFGS. A hop is given up if its ends relax to other places, if over 0.12 eV/Å is left on its top image, or if an atom jumps over 2.2 Å between images. In a larger cell BFGS relaxes each form and saddle to 0.01 eV/Å or for 110 steps, with a saddle kept from moving along its unstable mode, or along its band if none is found. It counts as lost there if its fastest atom's distance to one of its 4 nearest neighbours changes by over 0.3 Å. Any band still running 120 minutes into the search is stopped, and so is any relaxation at 180 minutes. Fixed settings of the denser bands in PET-OMat: up to 12 hops that still have no saddle, and may decide the easiest path or the barrier that was asked for, get such bands from two starts, and keep the lower. Those have 7 to 35 images between their ends, whatever number the run has set, and springs of 5 eV/Å². FIRE moves them whole for up to 250 steps, and only then do their top images climb, by BFGS. They are given up 220 minutes into the search, and in this potential the search's other two limits on time are 180 minutes longer than usual. Within one search, any second potential only recalculates the energies, with no atom moved, and its figures aren't given here.", "The remaining notes are on the crystal's structure and ground state.", "In its magnetic order, a distortion shifts atoms by up to 0.01 Å, which is averaged out in the structure that is given.", "Without a U, the gap in r²SCAN of a compound with moments on an open d shell can be several times too narrow."]}, "run_times": {"this_calculation": ["The learned potential PET-OMat, relaxations and nudged elastic bands for an interstitial's hops, then single points of the smaller cell in MACE-MPA-0 (105 atoms, at least 6 paths, minima and saddles relaxed again with 313 atoms): 4.0 h on 16 vCPUs (AMD EPYC)."]}}